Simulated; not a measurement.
{"formula": "FrRbAt2", "space_group": "R-3m", "property": "relaxed structure and formation energy", "method": {"name": "r²SCAN+rVV10", "program": "our DFT code", "known_error": "On compounds with a large volume per atom in our tests, it missed measured formation enthalpies by 0.06 eV per atom and volumes by 1.7% on average."}, "notes": ["A learned potential took the relaxation's first steps, and DFT finished it. No distortion of lower symmetry was looked for, except any that an order of spins or orbitals brings, so the crystal may be unstable against one.", "The values with spin–orbit coupling rest on a further run, with no atom moved. All the others leave it out. In our tests on six compounds, our DFT code and VASP differed by 0.01 eV per atom on average in the coupling's effect on the formation energy.", "The hull is built from a list of measured and predicted phases of these elements, in the same method. Most of those were relaxed by a learned potential and then loosely by DFT, which in a few left the potential's cell as it was.", "Our list of phases has no other structure of this formula, so none was compared.", "Nearly all the compounds of At and Fr from which the hull is built are copies of like elements' compounds, so a missing competing phase is likelier than usual.", "Spin–orbit coupling, left out unless a result names it, is strong in At. In our r²SCAN tests it raised four astatides' formation energies by 0.2 eV per At atom, lowered KAtF₄'s by as much, and narrowed the astatides' gaps by up to 0.9 eV.", "Astatine and francium have no stable isotopes, so this crystal is radioactive.", "The gap in r²SCAN+rVV10 is typically 20 to 30% too narrow, by our tests.", "With spin–orbit coupling a gap in r²SCAN+rVV10 is usually too narrow, so it needn't be nearer the real one than the gap without."], "values": {"formation_energy_eV_per_atom": -1.504, "energy_above_hull_meV_per_atom": 32, "band_gap_eV": 3.39, "gap_is_direct": true, "least_direct_gap_eV": 3.39, "density_g_per_cm3": 5.26, "volume_Å3_per_atom": 57.49, "magnetic_order": "none", "formation_energy_with_spin_orbit_eV_per_atom": -1.4, "band_gap_with_spin_orbit_eV": 2.56, "least_direct_gap_with_spin_orbit_eV": 2.56, "dimensions_of_bonding": 3, "is_polar": false, "nearest_neighbours_Å": {"Rb–At": 3.76, "Fr–At": 3.97}, "neighbours": {"Fr": "6 At at 3.97 Å [FrAt₆ octahedron, angles 86 to 94°]", "Rb": "6 At at 3.76 Å [RbAt₆ octahedron]", "At": "3 Rb at 3.76 Å and 3 Fr at 3.97 Å"}, "lowest_mixture_of_other_formulas": [{"formula": "FrAt", "space_group": "Pm-3m", "share_of_atoms": 0.5, "formation_energy_eV_per_atom": -1.557, "structure_is_by_analogy": true}, {"formula": "RbAt", "space_group": "Pm-3m", "share_of_atoms": 0.5, "formation_energy_eV_per_atom": -1.516, "structure_is_by_analogy": true}], "energy_above_that_mixture_meV_per_atom": 32}, "structure": {"cell": {"a": 5.437, "c": 26.947}, "sites": [["Fr", "3a", 0, 0, 0], ["Rb", "3b", 0, 0, 0.5], ["At", "6c", 0, 0, 0.2432]], "relaxed_in": "r²SCAN+rVV10", "before_relaxation": {"source": "a guess, made by putting other elements into another crystal's structure, with its cell estimated from like compounds, by learned potentials and a fit to DFT's volumes", "space_group": "R-3m", "cell": {"a": 5.586, "c": 27.348}, "sites": [["Fr", "3a", 0, 0, 0], ["Rb", "3b", 0, 0, 0.5], ["At", "6c", 0, 0, 0.2431]]}}, "notes_on_the_results": {"notes": ["The formation energy is relative to bcc Fr (a calculated form, as the solid has never been made), bcc Rb and solid At₂ (a calculated form, as the solid has never been made).", "The relaxed crystal is itself among the listed phases, one built by analogy with a form of CsRbI₂.", "No moments survive from a start with parallel spins.", "The band gap is direct, at Γ."]}, "run_times": {"relaxation_and_ground_state": ["The learned potential PET-MAD, first guess at the structure, which DFT may not use (4 atoms): 11 s on 4 vCPUs (AMD EPYC).", "Our DFT code, r²SCAN+rVV10 single point, 2 runs (4 atoms, 32 k-points): 14 s and 40 s (spin-polarised) on 4 vCPUs (Intel Xeon).", "Our DFT code, r²SCAN+rVV10 relaxation, 2 runs (4 atoms): 52 s (196 k-points, 3 steps) and 7.9 min (32 k-points, 28 steps) on 4 vCPUs (Intel Xeon).", "Our DFT code, r²SCAN+rVV10 single point with band energies, 2 runs (4 atoms, 49 k-points): 14 s (bands at 3 k-points) and 25 s (bands at 35 k-points) on 4 vCPUs (Intel Xeon).", "Our DFT code, r²SCAN+rVV10+SOC single point with band energies (4 atoms, 32 k-points, bands at 7 k-points): 60 s on 4 vCPUs (Intel Xeon).", "Our DFT code, r²SCAN+rVV10+SOC single point with band energies (4 atoms, 32 k-points, with a search for the band edges over many further k-points): 51 s on 16 vCPUs (Intel Xeon).", "Together these used 60 vCPU-minutes."]}}